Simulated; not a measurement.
{"formula": "FrPrTe2", "space_group": "R-3m", "property": "effective masses", "method": {"name": "r²SCAN+rVV10 without spin–orbit coupling or phonons, as the bare bands' conductivity masses, averaged over each edge's carriers at 300 K", "program": "Our DFT code and BoltzTraP2 26.3.1", "known_error": "We have no test with 4f electrons in the core, and in our tests against HSE06 with spin–orbit coupling, r²SCAN's mean masses were 8% off for the electrons of 12 semiconductors and 13% off for the holes of nine, which were mostly too light."}, "notes": ["A carrier's mass is the harmonic mean over directions.", "The distance to the next band is the least at one k-point, among the states within 0.1 eV of the edge.", "Spin–orbit coupling on its heavy atoms can change the masses markedly.", "Real 4f levels, which are left out, can lie within the gap, and then take the place of a band edge.", "Spin–orbit coupling splits a degenerate valence top, and can make the holes' density-of-states mass lighter.", "Coordinates of k are in the reciprocal axes of the conventional cell.", "The remaining notes are on the crystal's structure and ground state.", "Nearly all the compounds of Fr from which the hull is built are copies of like elements' compounds, so a missing competing phase is likelier than usual.", "Pr is calculated as trivalent, with its 4f electrons held in the core, so their moment and levels are left out. Its PAW file is pslibrary's, regenerated with an added f projector that was set by agreement with VASP.", "The gap in r²SCAN+rVV10 is typically 20 to 30% too narrow, by our tests.", "With spin–orbit coupling a gap in r²SCAN+rVV10 is usually too narrow, so it needn't be nearer the real one than the gap without.", "The ground state's values with spin–orbit coupling are our DFT code's without it, plus the changes that VASP finds in r²SCAN, since our DFT code can't add it with our PAW files that hold 4f electrons in the core."], "caution": "The crystal's structure or ground state is in some doubt; see the notes after the results.", "values": {"electron_mass_mₑ": 0.47, "electron_masses_by_direction_mₑ": {"in the ab plane": 0.42, "along c": 0.62}, "electron_density_of_states_mass_mₑ": 1.2, "effective_density_of_conduction_states_at_300_K_per_cm3": 3.3e+19, "conduction_bottom_at": "zone-boundary point k = (0, 0.5, 1)", "distance_to_the_next_conduction_band_eV": 1.99, "hole_mass_mₑ": 0.59, "hole_masses_by_direction_mₑ": {"in the ab plane": 0.42, "along c": 3.0}, "hole_density_of_states_mass_mₑ": 1.2, "effective_density_of_valence_states_at_300_K_per_cm3": 3.4e+19, "valence_top_at": "Γ", "distance_to_the_next_valence_band_eV": 0.0}, "structure": {"cell": {"a": 4.662, "c": 27.198}, "sites": [["Fr", "3a", 0, 0, 0], ["Pr", "3b", 0, 0, 0.5], ["Te", "6c", 0, 0, 0.2315]], "relaxed_in": "r²SCAN+rVV10", "starting_structure": "a guess, made by putting other elements into another crystal's structure, with its cell estimated from like compounds, by learned potentials and a fit to DFT's volumes"}, "ground_state": {"method": "r²SCAN+rVV10", "program": "our DFT code", "energy_above_hull_meV_per_atom": 0, "magnetic_order_without_4f_moments": "none"}, "notes_on_the_results": {"notes": ["Two bands meet at the valence top, to within 5 meV.", "The remaining notes are on the crystal's structure and ground state.", "The ground state's band edges weren't searched for again with spin–orbit coupling, so its gap with that may be too wide."]}, "run_times": {"this_property": ["Our DFT code, r²SCAN+rVV10 single point with band energies, 2 runs (4 atoms, 50 k-points): 19 s (bands at 48 k-points) and 44 s (bands at 213 k-points) on 4 vCPUs (Intel Xeon).", "Our DFT code, r²SCAN+rVV10 single point with band energies, 4 runs (4 atoms, 50 k-points): from 6 s (bands at 250 k-points) to 14 s (bands at 320 k-points) on 16 vCPUs, summing to 44 s.", "BoltzTraP2, band interpolation and Boltzmann transport (4 atoms, 4 bands, 722 irreducible k-points): 33 s on 4 vCPUs (AMD EPYC).", "Together these used 18 vCPU-minutes."]}}